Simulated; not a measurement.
{"title": "N dissolved in W, between its sites and at its vacancies", "series": ["Light impurities in W, at vacancies", "Light impurities in W, between the sites", "N in elemental metals, at vacancies", "N in elemental metals, between the sites"], "method": "Plane-wave PAW DFT in VASP 6.6.1, in a neutral periodic cell of the ideal crystal, of fixed size, with no spin–orbit coupling. The supercells have no spin, though PBEsol tested the guest's main structures for a moment. The learned potentials PET-OMat-S 1.0 and PET-MAD-S 1.6 proposed structures and shaped the optimiser's steps, and give none of the values. r²SCAN relaxed them with quicker settings: a coarse 2×2×2 k-mesh, a smearing of 0.2 eV, a cutoff of 400 eV, and softer PAW datasets, some with fewer semicore shells. Those also gave the guest's force constants, by central differences with the host held still. Its final energies are single points at 500 eV, with the recommended or harder datasets, on a 5×5×5 mesh in the coarse mesh's density (Harris's energy), extrapolated from a smearing of 0.1 eV to none. For those each structure was given any symmetry that it had within 0.1 Å, and stretched to those datasets' lattice, which was relaxed at 800 eV. r²SCAN+rVV10, PBEsol and RPBE gave single points at those structures on the coarse mesh, stretched to each one's own lattice (for r²SCAN+rVV10 only to first order, by the pressure), and take r²SCAN's correction for the mesh and its force constants. Each relaxed its own gases and elements.", "search": "Each potential relaxed the guest from starts all over the crystal and within 2.8 Å of each vacancy, and shook the lowest forms. r²SCAN screened the unlike low ones by single points, and relaxed the likeliest. A lower form can be missed, and the guest meets no other defect or guest. Twenty random cases were searched again, harder and from another seed but with the same potentials. They gave no lower interstitial, and one trap that was 0.04 eV lower. ", "definitions": "A solution energy is that of putting one guest atom in the crystal, in the lowest form found, and is positive where that costs energy. It's static unless it has the zero-point energies, of the guest and the gas alone. At a vacancy the guest may take the empty site or lie beside it, and the removed atom joins the host. A binding energy is that gained when an interstitial guest meets a vacancy that is already there. A solubility is the guests per host atom in equilibrium with 1 bar of each named gas, for an ideal gas and guests that don't meet. Above about −2 it only says how far the guest's activity must fall for the solution to be dilute, and any compound that the guest forms with the host would cap it. Values at a temperature count the guest's own harmonic vibrations and its equivalent places, but not the host's vibrations, expansion, melting or changes of phase, which can be worth a decade or two. A relaxation volume is the defect's swelling of the crystal at a fixed shape: the rise in the cell's pressure times its volume, over the bulk modulus for an even scaling of the perfect crystal. A free crystal's can differ much where the crystal is anisotropic or its atoms shift under pressure, and a small one even in sign. The strain energy is roughly what the even swelling would release, and hasn't been taken off.", "known_errors": "The main method was set against measurements of B, C, N or O in metals, few of which are the metals of chips: 4 heats of solution were off by 35% on average (0.32 eV, at worst 0.76, and 1 too high), and their changes between hosts by 29%, with the right sign in 3 of the 3 large ones; 3 heats of solution under −2 eV were off by 3% on average (0.18 eV, at worst 0.25, and 2 too high), and their changes between hosts by 15%, with the right sign in 2 of the 2 large ones; 3 solubilities were off by 1.6 decades on average (at worst 1.6, and 1 too high). That missed our marks for the heats of solution. Any other quantity here is unchecked. In tests, a still finer mesh moved solution and binding energies by up to 0.07 eV (6%) in eight cases, harder datasets at 600 eV by up to 0.04 eV (1%) in six, and a self-consistent density moved five solution energies by up to 0.03 eV (1%). Seventeen metals' vacancies were within 3% of a second program's. The fine mesh's own correction can be 0.6 eV (20 to 60%), so the other methods, which borrow it, aren't wholly independent. The cell's size wasn't tested. Relaxation volumes come from the coarse mesh, and were up to 12% off for five interstitials, and probably about 20% for copper's vacancy, though one doubtful test gave 50%.", "host": {"name": "W", "structure": "body-centred cubic", "space_group": "Im-3m (229)", "r²SCAN lattice constants, Å": [3.173, 3.173, 3.173], "r²SCAN bulk modulus, under a uniform stretch with no relaxation, GPa": 321, "supercell": "108 sites, about 13 Å or more from their images"}, "forms": {"as an interstitial": {"solution energy, eV": {"from N₂ gas": {"static": {"r²SCAN": 1.5, "r²SCAN+rVV10": 1.39, "PBEsol": 1.15, "RPBE": 1.79}, "with zero-point energies": {"r²SCAN": 1.53, "r²SCAN+rVV10": 1.42, "PBEsol": 1.18, "RPBE": 1.82}}, "from NH₃, leaving H₂": {"static": {"r²SCAN": 2.49, "r²SCAN+rVV10": 2.39, "PBEsol": 2.38, "RPBE": 2.61}, "with zero-point energies": {"r²SCAN": 2.08, "r²SCAN+rVV10": 1.97, "PBEsol": 1.97, "RPBE": 2.21}}}, "agreement": "r²SCAN, r²SCAN+rVV10, PBEsol and RPBE put the static solution energy from N₂ gas from 1.15 to 1.79 eV, a spread of 43% of r²SCAN's value.", "log₁₀ of the solubility in this form": {"under N₂": {"100 °C": {"r²SCAN": -24.3, "r²SCAN+rVV10": -22.8, "PBEsol": -19.6, "RPBE": -28.3}, "400 °C": {"r²SCAN": -15.2, "r²SCAN+rVV10": -14.4, "PBEsol": -12.6, "RPBE": -17.5}, "800 °C": {"r²SCAN": -11.0, "r²SCAN+rVV10": -10.4, "PBEsol": -9.3, "RPBE": -12.4}}, "under NH₃ and H₂": {"100 °C": {"r²SCAN": -27.6, "r²SCAN+rVV10": -26.2, "PBEsol": -26.1, "RPBE": -29.4}, "400 °C": {"r²SCAN": -14.5, "r²SCAN+rVV10": -13.7, "PBEsol": -13.7, "RPBE": -15.5}, "800 °C": {"r²SCAN": -8.2, "r²SCAN+rVV10": -7.7, "PBEsol": -7.7, "RPBE": -8.9}}}, "r²SCAN's lowest form": {"form": "The guest lies 1.59 Å from the nearest site, which is one of W.", "guest's nearest atoms' distances, Å": {"W": [1.93, 1.93, 2.21, 2.21, 2.21, 2.21]}, "guest's Bader charge, e": -1.61, "guest's Bader volume, Å³": 8.3, "quanta of the guest's vibrations, meV": [46, 46, 115], "relaxation volume, Å³": 7.5, "strain energy of the fixed cell, eV": 0.03, "atoms around the guest (x y z from it, Å)": "W 0.00 -1.93 0.00; W 0.00 1.93 0.00; W -1.56 0.00 -1.56; W 1.56 0.00 1.56; W -1.56 0.00 1.56; W 1.56 0.00 -1.56; W 0.00 1.61 3.17; W -3.17 1.61 0.00"}}, "at a vacancy": {"lone vacancy's formation energy, eV": {"r²SCAN": 3.56, "r²SCAN+rVV10": 3.71, "PBEsol": 3.41, "RPBE": 3.23}, "solution energy, with the making of the vacancy, eV": {"from N₂ gas": {"static": {"r²SCAN": 2.45, "r²SCAN+rVV10": 2.41, "PBEsol": 2.0, "RPBE": 2.57}, "with zero-point energies": {"r²SCAN": 2.47, "r²SCAN+rVV10": 2.43, "PBEsol": 2.02, "RPBE": 2.59}}, "from NH₃, leaving H₂": {"static": {"r²SCAN": 3.44, "r²SCAN+rVV10": 3.41, "PBEsol": 3.22, "RPBE": 3.38}, "with zero-point energies": {"r²SCAN": 3.02, "r²SCAN+rVV10": 2.99, "PBEsol": 2.81, "RPBE": 2.98}}}, "binding energy, eV": {"static": {"r²SCAN": 2.62, "r²SCAN+rVV10": 2.69, "PBEsol": 2.56, "RPBE": 2.45}, "with zero-point energies": {"r²SCAN": 2.62, "r²SCAN+rVV10": 2.7, "PBEsol": 2.57, "RPBE": 2.46}}, "agreement": "r²SCAN, r²SCAN+rVV10, PBEsol and RPBE put the static binding energy from 2.45 to 2.69 eV, a spread of 9% of r²SCAN's value.", "log₁₀ of the vacancies per host atom that would trap half of the guests": {"100 °C": {"r²SCAN": -35.6, "r²SCAN+rVV10": -36.6, "PBEsol": -34.9, "RPBE": -33.4}, "400 °C": {"r²SCAN": -19.8, "r²SCAN+rVV10": -20.4, "PBEsol": -19.4, "RPBE": -18.6}, "800 °C": {"r²SCAN": -12.5, "r²SCAN+rVV10": -12.9, "PBEsol": -12.3, "RPBE": -11.8}}, "log₁₀ of the solubility in this form, with vacancies in equilibrium": {"under N₂": {"100 °C": {"r²SCAN": -36.8, "r²SCAN+rVV10": -36.3, "PBEsol": -30.8, "RPBE": -38.5}, "400 °C": {"r²SCAN": -22.1, "r²SCAN+rVV10": -21.8, "PBEsol": -18.7, "RPBE": -23.0}, "800 °C": {"r²SCAN": -15.2, "r²SCAN+rVV10": -15.0, "PBEsol": -13.1, "RPBE": -15.7}}, "under NH₃ and H₂": {"100 °C": {"r²SCAN": -40.1, "r²SCAN+rVV10": -39.6, "PBEsol": -37.3, "RPBE": -39.5}, "400 °C": {"r²SCAN": -21.3, "r²SCAN+rVV10": -21.1, "PBEsol": -19.8, "RPBE": -21.0}, "800 °C": {"r²SCAN": -12.4, "r²SCAN+rVV10": -12.3, "PBEsol": -11.5, "RPBE": -12.3}}}, "in r²SCAN": {"form": "The guest lies 1.36 Å from the nearest site, which is one of W. Site with no atom of its own within 0.7 Å: W (1.4 Å from the guest).", "guest's nearest atoms' distances, Å": {"W": [2.04, 2.14, 2.14, 2.14, 2.14]}, "guest's Bader charge, e": -1.46, "guest's Bader volume, Å³": 10.0, "quanta of the guest's vibrations, meV": [64, 64, 71], "relaxation volume, Å³": -3.5, "strain energy of the fixed cell, eV": 0.01, "atoms around the guest (x y z from it, Å)": "W 0.00 0.00 -2.04; W -1.51 -1.51 -0.17; W 1.51 1.51 -0.17; W 1.51 -1.51 -0.17; W -1.51 1.51 -0.17; W 0.00 -3.17 1.39; W -3.17 0.00 1.39; W 3.17 0.00 1.39; W 0.00 3.17 1.39"}}}, "run_times": ["a perfect crystal, relaxed in r²SCAN in VASP, 3 runs (1 atoms): 56 to 120 s each on 32 vCPUs (AMD EPYC).", "a perfect crystal, relaxed in PBEsol in VASP, 2 runs (1 atoms): 42 to 55 s each on 32 vCPUs (AMD EPYC).", "a perfect crystal, relaxed in RPBE in VASP, 2 runs (1 atoms): 82 to 168 s each on 32 vCPUs (AMD EPYC, Intel Xeon).", "a perfect crystal, relaxed in r²SCAN+rVV10 in VASP, 2 runs (1 atoms): 68 to 73 s each on 32 vCPUs (AMD EPYC).", "a reference gas, relaxed in r²SCAN in VASP, with its vibrations, 3 runs (2 to 4 atoms): 197 to 542 s each on 16 vCPUs (AMD EPYC).", "a reference gas, relaxed in PBEsol in VASP, with its vibrations, 3 runs (2 to 4 atoms): 131 to 211 s each on 16 vCPUs (AMD EPYC).", "a reference gas, relaxed in RPBE in VASP, with its vibrations, 3 runs (2 to 4 atoms): 90 to 210 s each on 16 vCPUs (AMD EPYC).", "a reference gas, relaxed in r²SCAN+rVV10 in VASP, with its vibrations, 3 runs (2 to 4 atoms): 550 to 1,448 s each on 16 vCPUs (AMD EPYC).", "single points in r²SCAN and r²SCAN+rVV10 in VASP, with Bader charges by critic2, and r²SCAN's levels on the fine mesh, 5 runs (107 to 109 atoms): 2,873 to 6,125 s each on 32 vCPUs (AMD EPYC, Intel Xeon).", "a PBEsol single point in VASP, on the coarse mesh, 5 runs (107 to 109 atoms): 951 to 2,688 s each on 16 vCPUs (AMD EPYC, Intel Xeon).", "a RPBE single point in VASP, on the coarse mesh, 5 runs (107 to 109 atoms): 1,051 to 1,818 s each on 16 vCPUs (AMD EPYC, Intel Xeon).", "a search for forms and paths with the learned potential PET-OMat-S 1.0, which only proposes structures (109 atoms): 287 s on 8 vCPUs (Intel Xeon).", "a search for forms and paths with the learned potential PET-MAD-S 1.6, which only proposes structures (109 atoms): 842 s on 8 vCPUs (AMD EPYC).", "the choice of the next runs, with any further paths from the learned potential PET-OMat-S 1.0, 3 runs: 2 to 3 s each on 4 vCPUs (AMD EPYC, Intel Xeon).", "a r²SCAN single point in VASP, to screen a proposed structure, 4 runs (107 to 109 atoms): 1,052 to 1,922 s each on 16 vCPUs (AMD EPYC).", "a r²SCAN relaxation in VASP, with the guest's force constants, 2 runs (108 to 109 atoms): 3,638 to 4,788 s each on 32 vCPUs (AMD EPYC, Intel Xeon).", "a r²SCAN search for a saddle in VASP, with the guest's force constants and a descent to its ends (109 atoms): 4,778 s on 32 vCPUs (Intel Xeon).", "PBEsol single points in VASP, with and without spin, 3 runs (108 to 109 atoms): 2,808 to 4,843 s each on 16 vCPUs (AMD EPYC, Intel Xeon).", "a search for single sites' forms with the learned potential PET-MAD-S 1.6, which only proposes structures (107 atoms): 116 s on 4 vCPUs (AMD EPYC).", "a search for single sites' forms with the learned potential PET-OMat-S 1.0, which only proposes structures (107 atoms): 89 s on 4 vCPUs (AMD EPYC).", "a r²SCAN relaxation in VASP (107 atoms): 1,714 s on 32 vCPUs (AMD EPYC).", "a search for the guest's forms at a vacancy with the learned potential PET-OMat-S 1.0, which only proposes structures (108 atoms): 99 s on 8 vCPUs (AMD EPYC).", "a search for the guest's forms at a vacancy with the learned potential PET-MAD-S 1.6, which only proposes structures (108 atoms): 159 s on 8 vCPUs (AMD EPYC)."]}